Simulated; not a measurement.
{"property": "wetting of a surface by a metal: the energies of its first pseudomorphic layers", "metal": "Nb", "substrate": "Rh(100)", "series": ["Whole layers on Rh(100), by the metal", "Whole layers of Nb, by the substrate"], "slab": "The slab was cut from the bulk crystal, and its lowest 2 atoms are held. Its cell has 9 atoms.", "method": "Plane-wave PAW DFT, with a dipole correction, a 18×18 k-mesh shifted off Γ and 0.15 eV of Gaussian smearing, from which the energies are extrapolated to none. r²SCAN+rVV10 (cutoff 450 eV) chose the structures. PBEsol (420 eV), rev-vdW-DF2 (420 eV) and RPBE (420 eV) relaxed those again wherever they give a value, with no wider search. Each of these has its own lattice constant. In the DFT code each final energy had a search for lower electronic states with collinear spins, which doesn't try every magnetic order. There is no spin–orbit, zero-point or thermal term, and no vibrations were calculated. The free atom is in each method's lowest state, which needn't be the real atom's.", "search": "Each layer has one atom in the face's smallest cell. It was relaxed from each deep hollow of the best stack so far. Each method then relaxed the best again from a shifted start with no symmetry, while the other places may be saddles. The buried layer began as the first, with its atom and the substrate's top one swapped. The face's smallest cell allows nothing with a longer period, such as a slightly denser or looser layer, a dislocation, a ripple, or an alloy or antiferromagnetic order within a layer, any of which could lie lower. The clean face is unreconstructed too, which favours wetting where the real one reconstructs.", "definitions": "A layer's energy is the best stack's with it less the best without it, for each atom, over the unstrained bulk metal. If the first is negative, a whole layer is lower than large islands on this bare surface, so the metal wets it in equilibrium. If it's positive, this pseudomorphic layer alone doesn't wet.", "known_errors": "This method missed our own mark against measurements. In r²SCAN+rVV10 the first layer's sign gave the observed growth in 29 of 35 pairs, and wrongly said 'wets' in 1 and 'does not wet' in 5, while guessing that metals alone are wetted gets 29. Most of the latter misses are cobalt's. Real growth needn't be in equilibrium, and no nitride or carbide was among those pairs. On twelve of their own faces, metals' layers, which should be zero, were within 0.04 eV of it (about 1% of their cohesive energies). The smallest cell can hold a layer that isn't stable. Growing a stack layer by layer can miss a lower one. ", "doubts": ["Some of these results are doubtful; see the notes after them."], "layers'_energies_over_the_bulk_metal_eV": {"layer 1": {"r²SCAN+rVV10": -0.27, "PBEsol": -0.24, "rev-vdW-DF2": -0.21, "RPBE": -0.12}, "layer 2": {"r²SCAN+rVV10": -0.13, "PBEsol": -0.11, "rev-vdW-DF2": -0.13, "RPBE": -0.13}, "layer 3": {"r²SCAN+rVV10": 0.21, "PBEsol": 0.23, "rev-vdW-DF2": 0.22, "RPBE": 0.21}}, "agreement_on_the_sign": {"layer 1": "all 4 methods agree", "layer 2": "all 4 methods agree", "layer 3": "all 4 methods agree"}, "first_layer's_change_of_the_surface_energy_J_per_m2": {"r²SCAN+rVV10": -0.6, "PBEsol": -0.54, "rev-vdW-DF2": -0.47, "RPBE": -0.27}, "first_layer's_binding_against_free_atoms_eV": {"r²SCAN+rVV10": 7.03, "PBEsol": 7.95, "rev-vdW-DF2": 7.56, "RPBE": 6.51}, "first_layer_buried_under_the_substrate's_top_layer_over_lying_on_it_eV": {"r²SCAN+rVV10": -0.85, "PBEsol": -0.8, "rev-vdW-DF2": -0.87, "RPBE": -0.95}, "free_atom's_unpaired_electrons": {"r²SCAN+rVV10": 5.0, "PBEsol": 5.0, "rev-vdW-DF2": 5.0, "RPBE": 5.0}, "bulk_metal_cohesive_energy_eV": {"r²SCAN+rVV10": 6.76, "PBEsol": 7.7, "rev-vdW-DF2": 7.34, "RPBE": 6.39}, "in_r²SCAN+rVV10": {"surface_cell_ang": [[2.679, 0.0], [0.0, 2.679]], "bulk_metal": "bcc, with a = 3.294 Å", "principal_strains_of_the_layers_percent": {"against its own bcc (100)": [-18.7, -18.7], "against fcc (100) at the same volume per atom": [-8.7, -8.7]}, "clean_slab": {"work_function_eV": 5.19}, "with 1 layer": {"neighbours_beneath_from_the_first_layer_up": ["4 Rh at 2.77 Å, and straight above Rh at a depth of 3.94 Å"], "bader_charges_from_the_first_layer_up_e": [0.44], "Hirshfeld_moments_from_the_first_layer_up_muB": [0.0], "top_layer's_d_band_centre_within_-10_to_8_eV_of_the_Fermi_level_eV": 0.67, "work_function_eV": 4.88, "atoms_ang": ["Rh 0.000 0.000 2.000", "Rh 1.339 1.339 3.894", "Rh 0.000 0.000 5.780", "Rh 1.339 1.339 7.687", "Rh 0.000 0.000 9.574", "Rh 1.339 1.339 11.472", "Rh 0.000 0.000 13.371", "Rh 1.339 1.339 15.246", "Rh 0.000 0.000 17.167", "Nb 1.339 1.339 19.190"]}, "with 2 layers": {"neighbours_beneath_from_the_first_layer_up": ["4 Rh at 2.81 Å, and straight above Rh at a depth of 3.99 Å", "1 Nb at 3.00 Å and 3 Nb at 3.01 Å, and straight above Rh at a depth of 4.40 Å"], "bader_charges_from_the_first_layer_up_e": [0.59, -0.11], "Hirshfeld_moments_from_the_first_layer_up_muB": [0.0, 0.0], "top_layer's_d_band_centre_within_-10_to_8_eV_of_the_Fermi_level_eV": 0.95, "work_function_eV": 4.83, "atoms_ang": ["Rh 0.000 0.000 2.000", "Rh 1.339 1.339 3.894", "Rh 0.000 0.000 5.780", "Rh 1.339 1.339 7.686", "Rh 0.000 0.000 9.574", "Rh 1.340 1.340 11.468", "Rh 0.000 0.000 13.372", "Rh 1.340 1.340 15.248", "Rh 0.000 0.000 17.168", "Nb 1.340 1.340 19.239", "Nb 2.679 2.679 21.572"]}, "with 3 layers": {"neighbours_beneath_from_the_first_layer_up": ["4 Rh at 2.80 Å, and straight above Rh at a depth of 3.98 Å", "4 Nb at 3.11 Å, and straight above Rh at a depth of 4.53 Å", "4 Nb at 3.06 Å, and straight above Nb at a depth of 4.87 Å"], "bader_charges_from_the_first_layer_up_e": [0.47, 0.09, -0.1], "Hirshfeld_moments_from_the_first_layer_up_muB": [0.0, 0.0, 0.0], "top_layer's_d_band_centre_within_-10_to_8_eV_of_the_Fermi_level_eV": 0.86, "work_function_eV": 4.72, "atoms_ang": ["Rh 0.000 0.000 2.000", "Rh 1.339 1.339 3.894", "Rh 0.000 0.000 5.780", "Rh 1.339 1.339 7.687", "Rh 0.000 0.000 9.575", "Rh 1.339 1.339 11.469", "Rh 0.000 0.000 13.371", "Rh 1.339 1.339 15.247", "Rh 0.000 0.000 17.166", "Nb 1.339 1.339 19.226", "Nb 2.678 2.678 21.695", "Nb 4.018 4.018 24.093"]}, "with the buried layer": {"top_atoms_ang": ["Rh 0.000 0.000 13.353", "Rh 1.339 1.339 15.292", "Nb 0.000 0.000 17.309", "Rh 1.339 1.339 19.238"]}}, "notes_on_the_results": {"doubts": ["The program questioned the state or energy of the free atom in PBEsol (fractionally_occupied_shell) and the free atom in rev-vdW-DF2 (fractionally_occupied_shell)."]}, "run_times": ["r²SCAN+rVV10 relaxation of a bulk metal in the DFT code, 2 runs (1 atoms): 9 to 10 s each on 8 vCPUs (AMD EPYC).", "r²SCAN+rVV10 relaxation of a clean slab (9 atoms): 173 s on 16 vCPUs (AMD EPYC).", "r²SCAN+rVV10 relaxation of whole layers, with the search for lower states, in the DFT code, 4 runs (10 to 12 atoms): 193 to 504 s each on 8 vCPUs (AMD EPYC).", "r²SCAN+rVV10 relaxation of whole layers from a shifted start, with no symmetry, in the DFT code, 8 runs (10 to 12 atoms): 67 to 196 s each on 8 vCPUs (AMD EPYC).", "PBEsol relaxation of a bulk metal in the DFT code, 2 runs (1 atoms): 8 s each on 8 vCPUs (AMD EPYC).", "PBEsol relaxation of a clean slab (9 atoms): 12 s on 16 vCPUs (AMD EPYC).", "PBEsol relaxation of whole layers, with the search for lower states, in the DFT code, 4 runs (10 to 12 atoms): 58 to 149 s each on 8 vCPUs (AMD EPYC).", "PBEsol relaxation of whole layers from a shifted start, with no symmetry, in the DFT code, 4 runs (10 to 12 atoms): 56 to 92 s each on 8 vCPUs (AMD EPYC).", "rev-vdW-DF2 relaxation of a bulk metal in the DFT code, 2 runs (1 atoms): 8 to 9 s each on 8 vCPUs (AMD EPYC).", "rev-vdW-DF2 relaxation of a clean slab (9 atoms): 9 s on 16 vCPUs (AMD EPYC).", "rev-vdW-DF2 relaxation of whole layers, with the search for lower states, in the DFT code, 4 runs (10 to 12 atoms): 72 to 153 s each on 8 vCPUs (AMD EPYC).", "rev-vdW-DF2 relaxation of whole layers from a shifted start, with no symmetry, in the DFT code, 4 runs (10 to 12 atoms): 59 to 100 s each on 8 vCPUs (AMD EPYC).", "RPBE relaxation of a bulk metal in the DFT code, 2 runs (1 atoms): 8 s each on 8 vCPUs (AMD EPYC).", "RPBE relaxation of a clean slab (9 atoms): 9 s on 16 vCPUs (AMD EPYC).", "RPBE relaxation of whole layers, with the search for lower states, in the DFT code, 4 runs (10 to 12 atoms): 67 to 146 s each on 8 vCPUs (AMD EPYC).", "RPBE relaxation of whole layers from a shifted start, with no symmetry, in the DFT code, 4 runs (10 to 12 atoms): 66 to 109 s each on 8 vCPUs (AMD EPYC, Intel Xeon).", "r²SCAN+rVV10 single point of a clean slab, with the search for lower states, in the DFT code (9 atoms): 136 s on 16 vCPUs (AMD EPYC).", "r²SCAN+rVV10 states of a free atom in the DFT code (1 atoms): 89 s on 8 vCPUs (AMD EPYC).", "PBEsol single point of a clean slab, with the search for lower states, in the DFT code (9 atoms): 62 s on 16 vCPUs (AMD EPYC).", "PBEsol states of a free atom in the DFT code (1 atoms): 28 s on 8 vCPUs (AMD EPYC).", "rev-vdW-DF2 single point of a clean slab, with the search for lower states, in the DFT code (9 atoms): 45 s on 16 vCPUs (AMD EPYC).", "rev-vdW-DF2 states of a free atom in the DFT code (1 atoms): 267 s on 8 vCPUs (AMD EPYC).", "RPBE single point of a clean slab, with the search for lower states, in the DFT code (9 atoms): 43 s on 16 vCPUs (AMD EPYC).", "RPBE states of a free atom in the DFT code (1 atoms): 17 s on 8 vCPUs (AMD EPYC)."]}